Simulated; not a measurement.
{"formula": "CrSiS3", "space_group": "R-3", "property": "effective masses", "method": {"name": "r²SCAN+rVV10 without spin–orbit coupling or phonons, as the bare bands' conductivity masses, averaged over each edge's carriers at 300 K", "program": "The DFT code and BoltzTraP2 26.3.1", "known_error": "We have no test on magnets or on bands as narrow as its holes', whose masses depend strongly on the functional, and whose real carriers often hop as small polarons."}, "notes": ["A carrier's mass is the harmonic mean over directions.", "The distance to the next band is the least at one k-point, among the states within 0.1 eV of the edge.", "The moments are held in their order, which a real crystal may have lost at 300 K. Another order, even of nearly the same energy, can halve or double a heavy mass.", "Coordinates of k are in the reciprocal axes of the conventional cell.", "The remaining notes are on the crystal's structure and ground state.", "Without a U, the gap in r²SCAN+rVV10 of a compound with moments on an open d shell can be several times too narrow.", "r²SCAN+rVV10 can choose the wrong magnetic order, or give one to a crystal that really has none."], "structure": {"cell": {"a": 5.894, "c": 18.845}, "sites": [["Cr", "6c", 0, 0, 0.1663], ["Si", "6c", 0, 0, 0.4414], ["S", "18f", 0.0014, 0.356, 0.4179]], "relaxed_in": "r²SCAN+rVV10", "starting_structure": "a guess, made by putting other elements into another crystal's structure, and relaxing or resizing it with learned potentials"}, "values": {"electron_mass_mₑ": 1.5, "electron_masses_by_direction_mₑ": {"in the ab plane": 1.1, "along c": 4.9}, "electron_density_of_states_mass_mₑ": 5.4, "effective_density_of_conduction_states_at_300_K_per_cm3": 3.2e+20, "conduction_bottom_at": "near k = (0.17, 0.21, 1.37)", "distance_to_the_next_conduction_band_of_its_spin_eV": 0.15, "hole_mass_mₑ": 4.5, "hole_masses_by_direction_mₑ": {"in the ab plane": 4.8, "along c": 4.0}, "hole_density_of_states_mass_mₑ": 12, "effective_density_of_valence_states_at_300_K_per_cm3": 1e+21, "valence_top_at": "near k = (0.29, 0.25, 1.27)", "distance_to_the_next_valence_band_of_its_spin_eV": 0.34}, "ground_state": {"method": "r²SCAN+rVV10", "program": "dft", "energy_above_hull_meV_per_atom": 25, "magnetic_order": "antiferromagnetic"}, "run_times": {"this_property": ["r²SCAN+rVV10 single point with band energies, 6 runs (10 atoms, 200 k-points, spin-polarised): from 10 s (bands at 2 k-points) to 56 s (bands at 279 k-points) on 16 vCPUs (AMD EPYC), summing to 2.8 min.", "BoltzTraP2, band interpolation and Boltzmann transport (10 atoms, 10 bands, 570 irreducible k-points): 8 s on 4 vCPUs (AMD EPYC).", "Together these used 45 vCPU-minutes."]}}